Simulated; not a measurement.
{"formula": "LuRuH4", "space_group": "Ama2", "property": "orbital make-up of the electronic states", "method": {"name": "r²SCAN, with Löwdin's projections of the states", "program": "our DFT code", "known_error": "In our tests on 61 crystals, our DFT code and VASP agreed within 0.05 eV on a centre and 1 point on a share nine times in ten, but another choice of orbitals often changes a share by 10 to 60% of itself, and typically moves a centre by 0.1 eV, or by 0.3 for an early metal's d and 0.7 for a metal's p."}, "notes": ["Our DFT code projects the states on free atoms' orbitals, made orthogonal by Löwdin's method, and our own script averages over energy, so counts and shares are approximate.", "A shell's centre is the mean energy of the middle 80% of its filled states, over all its element's atoms, and its marks are the means around their 10% and 90% points. Its count includes its share of the bonds, so a formally empty shell has one too.", "Energies are from the Fermi level, and states are counted down to −12 eV, or −17 for Lu 5d. A shell may have gaps between its marks, so its centre is a mean and needn't be a level. Weight in a distant band can pull a mark far out, and the centre too.", "Densities of states are of both spins, and are converged to about 5%, except beside narrow peaks and in dips. Those at the Fermi level are averaged over about 0.1 eV, so beside a steep edge they take in its tail.", "The rest of the states lies in shells that aren't named, such as most elements' outer s, or in no orbital, as between the atoms. Most metals' empty p shells aren't projected on, so their neighbours' counts and shares take in part of that weight.", "The d shell of Lu is wide enough to take in part of the neighbours' states, so its weight in the filled states and at the Fermi level can be too high.", "r²SCAN puts Lu's filled 4f levels too high, so their centre is too shallow.", "These states are calculated without spin–orbit coupling, which would split Lu 4f."], "values": {"filled_shells": {"Lu 5d": {"electrons_per_atom": 2.0, "centre_eV": -4.98, "lower_mark_eV": -8.1, "upper_mark_eV": -1.6}, "Lu 4f": {"electrons_per_atom": 14.0, "centre_eV": -5.82, "lower_mark_eV": -6.0, "upper_mark_eV": -5.7}, "Ru 4d": {"electrons_per_atom": 7.5, "centre_eV": -3.33, "lower_mark_eV": -7.2, "upper_mark_eV": -1.6}, "H 1s": {"electrons_per_atom": 1.1, "centre_eV": -6.67, "lower_mark_eV": -9.1, "upper_mark_eV": -4.0}}, "states_at_the_fermi_level_per_eV_per_atom": 0.1, "mean_states_per_eV_per_atom_in_ranges_from_the_fermi_level": {"−1.5 to 0 eV": 0.1, "−0.3 to 0 eV": 0.092, "0 to 0.3 eV": 0.13, "0 to 1.5 eV": 0.26}, "shares_at_the_fermi_level_percent": {"Ru 4d": 45, "Lu 5d": 36, "H 1s": 11, "the rest": 8}, "states_at_the_fermi_level_per_eV_per_atom_of_its_element": {"Lu 5d": 0.22, "Lu 4f": 0.001, "Ru 4d": 0.27, "H 1s": 0.017}}, "structure": {"cell": {"a": 4.603, "b": 11.391, "c": 3.883}, "sites": [["Lu", "4b", 0.25, 0.1334, 0], ["Ru", "4b", 0.25, 0.4068, -0.007], ["H", "4a", 0, 0, 0.6819], ["H", "4b", 0.25, 0.4027, 0.5392], ["H", "8c", 0.01, 0.1946, 0.4807]], "relaxed_in": "r²SCAN", "starting_structure": "a guess, made by putting other elements into another crystal's structure, and relaxing or resizing it with learned potentials"}, "ground_state": {"method": "r²SCAN", "program": "our DFT code", "energy_above_hull_meV_per_atom": 0, "magnetic_order": "none"}, "notes_on_the_results": {"notes": ["Within 1.5 eV of the Fermi level the density of states, per eV and atom and averaged over about 0.1 eV, is highest (0.39) at +1.10 eV. Within 1.5 eV of the Fermi level it is lowest (0.085) at −0.55 eV."]}, "run_times": {"this_property": ["Our DFT code, r²SCAN single point with density of states (12 atoms, 800 k-points, 4,536-point k-mesh for the density of states): 81 s on 16 vCPUs (Intel Xeon)."]}}